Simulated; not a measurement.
{"series": "Adsorption of the hydrides of Ge, As, Se and Br on bare monoclinic HfO₂(001)", "what_changes": "the element", "about": "These values are gathered from the members' own records, and the series may have further members that aren't given here. A pair of members is compared in the methods that have both. The methods disagree on it if two put it in opposite orders, each by more than any stated margin, and it's otherwise too close to tell if one is within that margin. Signs are counted likewise. A percentage is null where the mean size is within the margin. Agreement between methods doesn't show that they're right.", "quantities": [{"quantity": "adsorption energy, in eV", "methods_and_checks": ["Plane-wave PAW DFT, with one adsorbate in a periodic slab's cell. A learned potential proposed the poses, r²SCAN+rVV10 relaxed the best, and the other functionals took its lowest structure, which they relaxed again on metals and left as it was elsewhere, so another form may be lower in them. Each value is for the lowest structure found in which the adsorbate stays whole, counted from the clean slab and the free adsorbate, and is negative for binding. A member that reacted in every start, or in effect in its lowest structure, is missing. Reactions weren't searched for and no barrier was calculated, so a member with no remark on a lower product may be only metastable too. Members can also differ in their cell, as each one's coverage shows, and unlike surfaces in their slab's thickness and in how fully they're ended."], "members": [{"member": "GeH4", "note": "0.9 per nm²; H bonded to the surface's Hf at 2.26 Å; counted from a metastable form of the clean slab; the search also met a lower product of a reaction, at -1.04 eV in r²SCAN+rVV10; its class is unchecked against measurements", "r²SCAN+rVV10": -0.55, "rev-vdW-DF2": -0.43, "RPBE-D3": -0.39, "HSE06-D3": -0.6, "ωB97M-V": -0.57}, {"member": "AsH3", "note": "0.9 per nm²; As bonded to the surface's Hf at 2.95 Å; counted from a metastable form of the clean slab; its class is unchecked against measurements", "r²SCAN+rVV10": -0.82, "rev-vdW-DF2": -0.66, "RPBE-D3": -0.6, "HSE06-D3": -0.92, "ωB97M-V": -0.82}], "agreement": {"margin": 0.05, "all methods": {"on_each_member's_sign": {"agree": 2, "disagree": 0}, "on_each_pair's_order": {"agree": 1, "disagree": 0}}, "rev-vdW-DF2 against r²SCAN+rVV10": {"on_each_member's_sign": {"agree": 2, "disagree": 0}, "on_each_pair's_order": {"agree": 1, "disagree": 0}, "mean_difference": 0.14, "mean_absolute_difference_as_percent_of_the_mean_size": 20.4, "mean_absolute_difference_in_changes_between_members_as_percent_of_their_mean_size": 14.8}, "RPBE-D3 against r²SCAN+rVV10": {"on_each_member's_sign": {"agree": 2, "disagree": 0}, "on_each_pair's_order": {"agree": 1, "disagree": 0}, "mean_difference": 0.19, "mean_absolute_difference_as_percent_of_the_mean_size": 27.7, "mean_absolute_difference_in_changes_between_members_as_percent_of_their_mean_size": 22.2}, "HSE06-D3 against r²SCAN+rVV10": {"on_each_member's_sign": {"agree": 2, "disagree": 0}, "on_each_pair's_order": {"agree": 1, "disagree": 0}, "mean_difference": -0.075, "mean_absolute_difference_as_percent_of_the_mean_size": 10.9, "mean_absolute_difference_in_changes_between_members_as_percent_of_their_mean_size": 18.5}, "ωB97M-V against r²SCAN+rVV10": {"on_each_member's_sign": {"agree": 2, "disagree": 0}, "on_each_pair's_order": {"agree": 1, "disagree": 0}, "mean_difference": -0.01, "mean_absolute_difference_as_percent_of_the_mean_size": 1.5, "mean_absolute_difference_in_changes_between_members_as_percent_of_their_mean_size": 7.4}}}]}